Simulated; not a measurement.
{"property": "segregation of a dopant, solute or vacancy to a planar fault", "host": "AlN", "host_structure": "wurtzite", "fault": "I2 stacking fault on (0 0 0 1)", "guest": "As on a site of Al, neutral", "series": ["Guests on sites of Al at the I2 stacking fault on (0 0 0 1) in wurtzite AlN"], "definition": "A segregation energy is that of the cell with the guest at a site, less that with it at the reference, 12.2 Å from the fault's middle. A negative one means that the fault binds the guest. The record is for this charge alone, which needn't be the stable one.", "method": "r²SCAN, with plane waves and PAW, in a fixed periodic cell of 240 sites, in which the faults lie 25 Å apart and the guest 10.8 Å from its images. The learned potential PET-MAD, which knows no charge, relaxed 24 starts, with the guest or its neighbours pushed off each site. r²SCAN relaxed every atom, from each ideal site, and from six pushes of the guest or a neighbour, shaken and without symmetry. The plane waves faded out smoothly about a cutoff of 510 eV, with Gaussian smearing of 0.01 eV, and energies are taken to zero width. The k-mesh was 2×2×1, shifted off Γ. The DFT code's search for lower electronic states ran on each final structure, and included magnetic ones. HSE06 and PBEsol repeated the main sites as single points on r²SCAN's structures, at 480 and 480 eV. The structures were scaled by 1.002 for PBEsol, which brings the pure host to that functional's own volume. There is no spin–orbit coupling, and no vibration or temperature. Neighbours are listed out to 2.30 Å, or to 1.22 times the nearest one's distance if that is more.", "known_errors": "No segregation energy has been checked against a measurement. Wider or longer cells moved ten guests' energies by 0.003 eV (3%) on average, and at most by 0.019. A search with about three times the starts, and harder shakes, changed one of 32 cases drawn at random by over 0.01 eV: an interstitial H, by 0.08. None of those guests had a lone pair.", "doubts": ["Some of these results are doubtful; see the notes after them."], "segregation_energy_on_the_site_nearest_the_fault's_middle_eV": {"r2SCAN": -0.439, "HSE06": -0.457, "PBEsol": -0.388}, "change_in_the_fault's_energy_for_each_percent_of_those_sites_mJ_per_m2": {"about": "It's an estimate for dilute guests spread at random, with no segregation. One part sums the energies on the 4 atomic planes of Al nearest the fault, and is uncertain by about 0.4, from the reference alone. The other is from the fault's own stress, as each per cent changes the lattice by +0.117%, taken as alike along all axes.", "r2SCAN": -3.3, "its_parts": {"from_the_lattice": 3.4}}, "relaxation_volume_at_the_reference_from_the_cell's_pressure_r2SCAN_ang3": 7.4, "clean_fault_r2SCAN": {"energy_mJ_per_m2": 210, "expansion_along_the_normal_ang": 0.069, "volume_for_each_site_ang3": 10.44}, "perfect_crystal_r2SCAN": {"space_group": "P6_3mc (186)", "unstrained_cell_to_which_the_indices_refer": {"a_ang": 3.107, "b_ang": 3.107, "c_ang": 4.979, "alpha": 90.0, "beta": 90.0, "gamma": 120.0}, "bulk_modulus_at_fixed_shape_and_sites_GPa": 211, "unstrained_gap_eV": 4.91}, "structures_r2SCAN": {"about": "The atoms are those nearest the guest, in Å from it, with z along the fault's normal.", "cell_ang": [[9.321, -5.382, 0.0], [0.0, 10.763, 0.0], [-1.554, -0.897, 24.964]], "at_a_height_of_0.3_ang": ["As 0.000 0.000 0.000", "N -1.562 -0.902 -0.721", "N 0.000 1.803 -0.721", "N 1.562 -0.902 -0.720", "N 0.001 0.000 2.703", "Al 1.573 2.693 0.000", "Al -1.545 -2.708 0.000", "Al -3.118 0.015 0.000", "Al -1.572 2.693 0.000", "Al 3.119 0.015 0.000", "Al 1.546 -2.708 0.000", "Al -1.558 -0.900 -2.623", "Al 0.000 1.800 -2.623", "Al 1.559 -0.900 -2.623", "Al -1.576 0.910 2.640", "Al 1.577 0.910 2.641", "Al 0.000 -1.821 2.640"], "at_the_reference": ["As 0.000 0.000 0.000", "N -1.560 -0.900 -0.732", "N 1.560 -0.901 -0.732", "N 0.000 1.801 -0.732", "N 0.000 0.000 2.650", "Al 1.563 2.694 -0.023", "Al 3.115 0.006 -0.023", "Al -1.552 -2.700 -0.023", "Al 1.552 -2.700 -0.023", "Al -3.115 0.006 -0.023", "Al -1.562 2.694 -0.023", "N 0.000 0.000 -3.179", "Al -1.557 -0.899 -2.623", "Al 1.557 -0.899 -2.623", "Al 0.000 1.798 -2.623", "Al -1.579 -0.912 2.610", "Al 1.579 -0.912 2.610", "Al 0.000 1.823 2.610"]}, "notes_on_the_results": {"doubts": ["The lowest form found isn't the same at every site, so a lower one may have been missed at some.", "The guest or a neighbour lies off its site at the reference, and some sites have another form or direction, which feels its images differently. In five such cases, the DFT code's r²SCAN energies in a cell with twice the sites differed by 0.01 to 0.04 eV (2 to 28%) at the main site, and by up to 0.09 eV at others."]}, "run_times": ["r²SCAN relaxation of the perfect crystal, in the DFT code (4 atoms): 10 s on 8 vCPUs (AMD EPYC).", "r²SCAN relaxation of a fault, with single points of it and of the perfect crystal, in the DFT code (20 atoms): 39 s on 16 vCPUs (AMD EPYC).", "a search of a guest's sites and forms on the learned potential PET-MAD (240 atoms): 141 s on 16 vCPUs (Intel Xeon).", "r²SCAN runs of the wide cell without a guest, in the DFT code, 2 runs (240 atoms): 35 to 79 s each on 16 vCPUs (AMD EPYC, Intel Xeon).", "r²SCAN relaxation and single point of a guest at one site, in the DFT code, 42 runs (240 atoms): 183 to 1,028 s each on 16 vCPUs (AMD EPYC, AMD EPYC 9R45, Intel Xeon, Intel Xeon 6975P-C).", "HSE06 single points on r²SCAN's structures, in the DFT code (240 atoms): 51 s on one H100.", "PBEsol search for the perfect crystal's volume, in the DFT code (4 atoms): 4 s on 8 vCPUs (AMD EPYC).", "PBEsol single points on r²SCAN's structures, in the DFT code, 3 runs (240 atoms): 142 to 237 s each on 16 vCPUs (Intel Xeon)."]}